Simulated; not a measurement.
{"property": "how strain changes a point defect's energies", "host": "β-Si3N4", "formula": "Si3N4", "defect": "P on a site of Si paired with Ti on a site of Si", "symbol": "P_Si–Ti_Si", "method": "Plane-wave PAW DFT, in a supercell of 168 sites with one k-point away from Γ, Gaussian smearing of 0.01 eV and no symmetry, at 0 K and without vibrations, dispersion or spin–orbit coupling. Each charge starts from its own lowest site, structure and spin, which a search of many sites, rebonded shapes and random moves had found in r²SCAN and HSE06, without strain and with an older build. HSE06 relaxed the atoms to 0.005 eV/Å without strain, and to 0.01 at each strain of the series. DD-r²SCAN and r²SCAN each moved the atoms again, without strain. Each method has its own lattice and elastic constants, and its cutoff's middle is 510 eV in HSE06, 570 eV in DD-r²SCAN and 570 eV in r²SCAN. DD-r²SCAN is a dielectric-dependent global hybrid on r²SCAN, whose 24.8% of exact exchange is the inverse of r²SCAN's optical permittivity. Each relaxed cell was searched for lower electronic states, with an open shell's net spin held. A strained one starts from the unstrained structure and magnetic order, so another form may come lower under strain. Dipoles come from the stress less the perfect supercell's, averaged over the defect's own symmetry. Charged formation energies have Kumagai and Oba's correction, with r²SCAN's static permittivity and its slope in the strain. Their dipoles take the band edge's own slope, in place of the program's estimated offset.", "known_error": "Against measurements, and as a share of their mean size, HSE06 missed the volumes of 12 dopants in Si, Ge, GaAs and diamond by 20% on average, the pressure shifts of 16 levels in Si, Ge, GaAs and InP by 19%, and the traceless dipoles of 6 defects in Si and diamond by 26%, with every clear sign right. Most of those levels' shifts are largely the band's own. No other host was checked, and so no oxide or nitride.", "definitions": "Strain and stress are positive in tension. The conventional cell's a lies along x and its b in the plane of x and y, and tensors are listed as xx, yy, zz, yz, xz and xy. The elastic dipole is minus the formation energy's slope in the strain, with the atoms' chemical potentials fixed. The relaxation volume is that energy's slope in the pressure, where 1 Å³ is 6.24 meV/GPa. It's the crystal's change of volume at a fixed number of sites. An atom's listed neighbours are only its nearest, and may leave out bonds that are over about a tenth longer. A charged defect's values depend on where its electrons go, and have the Fermi level tied to the valence band's top unless they name the conduction band. Where a strain splits either edge, dipoles and slopes take its mean, while the series takes the highest valence state and the lowest conduction one. Under biaxial strain the crystal is a film on the named plane with a free face, and under uniaxial stress a bar along the named direction with free sides, both by linear elasticity. Slopes are for the printed orientation under each equivalent plane or direction. The series takes at each sign the one that lowers the energy most, as if the defect could turn. Each charge is oriented and turned by itself, so the difference of two charges' printed slopes needn't be a level's. The values hold only for the printed form and its copies under the host's symmetry. Any form on an unlike site or along an unlike bond wasn't strained, though it can lie close in energy and have slopes of the other sign.", "notes": ["By the search it can also take the charge -5, -4 and -3, at which it wasn't strained.", "All the methods share a supercell and k-point that needn't have the host's symmetry. Where an unpaired electron has nearly equal orbitals to choose from, that can pick one or turn the dipole."], "host_crystal": {"space_group": "P6_3/m", "a_b_c_Å": {"HSE06": [7.598, 7.598, 2.903], "DD-r²SCAN": [7.566, 7.566, 2.892], "r²SCAN": [7.605, 7.605, 2.906]}, "volume_per_atom_Å3": {"HSE06": 10.36, "DD-r²SCAN": 10.24, "r²SCAN": 10.4}, "bulk_modulus_GPa": {"HSE06": 257, "DD-r²SCAN": 269, "r²SCAN": 254}, "elastic_constants_in_HSE06_GPa": {"C11": 439, "C12": 199, "C13": 116, "C33": 571, "C44": 109, "C66": 120}, "band_gap_eV": {"HSE06": 5.78, "DD-r²SCAN": 7.01, "r²SCAN": 4.99}, "gap_under_pressure_meV_per_GPa": {"HSE06": 13.8, "DD-r²SCAN": 14.1, "r²SCAN": 14.4}, "dipole_to_add_per_unit_charge_for_the_conduction_band_in_HSE06_eV": [-4.3, -4.3, 21.1, 0.0, 0.0, 0.0]}, "states": [{"charge": 1, "net_spin_μB": 0, "structure_in_HSE06": {"point_group_within_0.1_Å": "1", "in_words": "One P has 4 N at 1.61 to 1.67 Å, and lies on a site of Si, which in the perfect crystal has 4 neighbours at a mean 1.73 Å. One Ti has 4 N at 1.85 to 1.93 Å, and lies on a site of Si, which in the perfect crystal has 4 neighbours at a mean 1.73 Å.", "nearest_atoms_Å": ["P -0.03 -0.03 -1.49", "Ti 0.03 0.03 1.49", "N -0.04 0.95 -0.21", "N -0.07 0.87 -2.87", "N 1.29 -1.03 -1.44", "N -1.37 -1.02 -1.44", "N 1.45 -1.17 1.48", "N -0.02 0.98 3.09", "N -1.47 -1.08 1.49"]}, "Bader_charges_and_volumes_in_HSE06": "P +3.61 e and 3.4 Å³; Ti +2.16 e and 7.9 Å³; the perfect host's N -2.39 e and 15.7 Å³; the perfect host's Si +3.19 e and 3.2 Å³", "elastic_dipole_eV": {"HSE06": [3.4, 4.2, 10.0, -0.2, 0.0, -1.4], "DD-r²SCAN": [3.6, 4.5, 10.5, -0.2, 0.0, -1.5], "r²SCAN": [3.6, 4.5, 10.6, -0.2, 0.0, -1.5]}, "relaxation_volume_Å3": {"HSE06": 3.6, "DD-r²SCAN": 3.6, "r²SCAN": 3.8}, "relaxation_volume_with_the_Fermi_level_at_the_conduction_band_Å3": {"HSE06": 5.8, "DD-r²SCAN": 5.9, "r²SCAN": 6.1}, "slopes_of_the_formation_energy": {"meV_per_%_of_biaxial_strain": {"(0 0 1)": {"HSE06": -35, "DD-r²SCAN": -38, "r²SCAN": -39}}, "meV_per_%_of_strain_under_uniaxial_stress": {"[1 0 0]": {"HSE06": -4, "DD-r²SCAN": -5, "r²SCAN": -5}, "[1 1 0]": {"HSE06": 4, "DD-r²SCAN": 4, "r²SCAN": 4}, "[0 1 0]": {"HSE06": -30, "DD-r²SCAN": -32, "r²SCAN": -33}}}}, {"charge": 0, "net_spin_μB": 1, "structure_in_HSE06": {"point_group_within_0.04_Å": "1", "in_words": "One P has 4 N at 1.58 to 1.67 Å, and lies on a site of Si, which in the perfect crystal has 4 neighbours at a mean 1.73 Å. One Ti has 4 N at 1.91 to 1.98 Å, and lies 0.19 Å from a site of Si, which in the perfect crystal has 4 neighbours at a mean 1.73 Å. The host's other largest moves are N by 0.32 Å. The largest moments, in μB, are 0.79 on Ti.", "nearest_atoms_Å": ["P -0.07 -0.07 -1.50", "Ti 0.07 0.07 1.50", "N -0.06 0.94 -0.28", "N -0.11 0.83 -2.90", "N 1.26 -1.07 -1.46", "N -1.41 -1.07 -1.45", "N -0.06 0.98 3.17", "N 1.48 -1.23 1.46", "N -1.52 -1.10 1.49"]}, "Bader_charges_and_volumes_in_HSE06": "P +3.62 e and 3.4 Å³; Ti +1.89 e and 8.8 Å³", "elastic_dipole_eV": {"HSE06": [6.1, 6.9, 15.9, 0.2, -0.3, -2.9], "DD-r²SCAN": [6.7, 7.4, 16.9, 0.2, -0.4, -3.0], "r²SCAN": [6.0, 6.8, 16.0, 0.3, -0.3, -3.1]}, "relaxation_volume_Å3": {"HSE06": 5.9, "DD-r²SCAN": 6.0, "r²SCAN": 5.9}, "slopes_of_the_formation_energy": {"meV_per_%_of_biaxial_strain": {"(0 0 1)": {"HSE06": -66, "DD-r²SCAN": -73, "r²SCAN": -64}}, "meV_per_%_of_strain_under_uniaxial_stress": {"[1 0 0]": {"HSE06": -13, "DD-r²SCAN": -15, "r²SCAN": -13}, "[1 1 0]": {"HSE06": 14, "DD-r²SCAN": 13, "r²SCAN": 16}, "[0 1 0]": {"HSE06": -57, "DD-r²SCAN": -61, "r²SCAN": -59}}}}, {"charge": -2, "net_spin_μB": 1, "structure_in_HSE06": {"point_group_within_0.04_Å": "1", "in_words": "One P lies between the sites, with 3 N at 1.66 to 1.77 Å. One Ti has 4 N at 1.93 to 1.99 Å, and lies 0.25 Å from a site of Si, which in the perfect crystal has 4 neighbours at a mean 1.73 Å. A site of Si, which in the perfect crystal has 4 neighbours at a mean 1.73 Å, is empty, with 4 N at 1.63 to 1.84 Å from its middle. The host's other largest moves are N by 0.47 Å. The largest moments, in μB, are 0.80 on Ti.", "nearest_atoms_Å": ["P 0.84 0.58 -0.99", "Ti -0.41 -0.37 1.85", "N 0.71 -0.49 0.27", "N -0.58 1.57 -0.89", "N 0.60 -0.51 -2.36", "N -2.10 -0.94 -0.81", "N -2.23 -0.98 2.10", "N -0.60 1.60 2.02", "N 0.47 -0.70 3.60"]}, "Bader_charges_and_volumes_in_HSE06": "P +2.10 e and 11.8 Å³; Ti +1.92 e and 9.0 Å³", "elastic_dipole_eV": {"HSE06": [26.8, 13.2, 14.1, -0.4, -3.4, 0.2], "DD-r²SCAN": [28.2, 13.9, 14.2, -0.6, -4.0, 0.0], "r²SCAN": [26.7, 13.0, 14.3, -0.4, -3.2, 0.0]}, "relaxation_volume_Å3": {"HSE06": 11.4, "DD-r²SCAN": 11.3, "r²SCAN": 11.5}, "relaxation_volume_with_the_Fermi_level_at_the_conduction_band_Å3": {"HSE06": 6.9, "DD-r²SCAN": 6.8, "r²SCAN": 6.8}, "slopes_of_the_formation_energy": {"meV_per_%_of_biaxial_strain": {"(0 0 1)": {"HSE06": -343, "DD-r²SCAN": -364, "r²SCAN": -341}}, "meV_per_%_of_strain_under_uniaxial_stress": {"[1 0 0]": {"HSE06": -196, "DD-r²SCAN": -207, "r²SCAN": -196}, "[1 1 0]": {"HSE06": -53, "DD-r²SCAN": -54, "r²SCAN": -49}, "[0 1 0]": {"HSE06": -48, "DD-r²SCAN": -54, "r²SCAN": -50}}}}], "levels": [{"transition": "(+1/0)", "above_the_valence_band_eV": {"HSE06": 2.84, "DD-r²SCAN": 3.3, "r²SCAN": 2.44}, "growth_of_its_distance_from_the_valence_band_meV_per_GPa": {"HSE06": 15, "DD-r²SCAN": 15, "r²SCAN": 13}, "growth_of_its_distance_from_the_conduction_band_meV_per_GPa": {"HSE06": -1, "DD-r²SCAN": -1, "r²SCAN": 1}}, {"transition": "(0/-2)", "above_the_valence_band_eV": {"HSE06": 4.39, "DD-r²SCAN": 5.01, "r²SCAN": 3.7}, "growth_of_its_distance_from_the_valence_band_meV_per_GPa": {"HSE06": 17, "DD-r²SCAN": 16, "r²SCAN": 17}, "growth_of_its_distance_from_the_conduction_band_meV_per_GPa": {"HSE06": -3, "DD-r²SCAN": -2, "r²SCAN": -3}}], "agreement_of_the_methods": "Each of the defect's volumes and slopes has 3 methods. Of the 17 that aren't close to zero, they agree on every sign, and their range is a median 7% of the largest size. They agree on the order of the charges' volumes.", "series_in_HSE06": {"hydrostatic_pressure": {"volume_change_%": [-1.5, 0.0, 1.5], "pressure_GPa": [3.96, 0.0, -3.74], "band_gap_eV": [5.837, 5.784, 5.731], "charge_+1": {"change_in_formation_energy_meV": [86, 0, -86], "the_same_at_the_conduction_band_meV": [139, 0, -138], "mean_distance_from_P_to_its_4_nearest_N_Å": [1.639, 1.646, 1.653], "mean_distance_from_Ti_to_its_4_nearest_N_Å": [1.869, 1.877, 1.885]}, "charge_0": {"change_in_formation_energy_meV": [140, 0, -143], "mean_distance_from_P_to_its_4_nearest_N_Å": [1.636, 1.643, 1.65], "mean_distance_from_Ti_to_its_4_nearest_N_Å": [1.937, 1.946, 1.955]}, "charge_-2": {"change_in_formation_energy_meV": [266, 0, -281], "mean_distance_from_P_to_its_3_nearest_N_Å": [1.714, 1.721, 1.729], "mean_distance_from_Ti_to_its_4_nearest_N_Å": [1.956, 1.963, 1.971]}, "(+1/0)_above_the_valence_band_eV": [2.895, 2.84, 2.783], "(0/-2)_above_the_valence_band_eV": [4.455, 4.392, 4.323]}, "biaxial_strain_on_(0 0 1)": {"strain_%": [-2.0, -1.0, 0.0, 1.0, 2.0], "stress_GPa": [-12.24, -6.02, 0.0, 5.8, 11.34], "volume_change_per_unit_strain": 1.59, "band_gap_eV": [5.433, 5.61, 5.784, 5.918, 5.763], "rise_of_the_valence_top_beyond_its_mean_slope_meV": [2, 1, 0, 1, 4], "charge_+1": {"change_in_formation_energy_meV": [33, 26, 0, -43, -99], "the_same_at_the_conduction_band_meV": [-318, -148, 0, 91, -120], "mean_distance_from_P_to_its_4_nearest_N_Å": [1.629, 1.638, 1.646, 1.655, 1.663], "mean_distance_from_Ti_to_its_4_nearest_N_Å": [1.865, 1.871, 1.877, 1.884, 1.891]}, "charge_0": {"change_in_formation_energy_meV": [93, 56, 0, -77, -175], "mean_distance_from_P_to_its_4_nearest_N_Å": [1.626, 1.634, 1.643, 1.652, 1.662], "mean_distance_from_Ti_to_its_4_nearest_N_Å": [1.932, 1.939, 1.946, 1.954, 1.963]}, "charge_-2": {"change_in_formation_energy_meV": [592, 321, 0, -371, -791], "mean_distance_from_P_to_its_3_nearest_N_Å": [1.706, 1.713, 1.721, 1.73, 1.738], "mean_distance_from_Ti_to_its_4_nearest_N_Å": [1.946, 1.954, 1.963, 1.973, 1.983]}, "(+1/0)_above_the_valence_band_eV": [2.9, 2.871, 2.84, 2.806, 2.765], "(0/-2)_above_the_valence_band_eV": [4.642, 4.525, 4.392, 4.245, 4.084]}, "uniaxial_stress_along_[1 0 0]_unless_another_is_named": {"strain_%": [-1.0, 0.0, 1.0], "stress_GPa": [-3.38, 0.0, 3.43], "volume_change_per_unit_strain": 0.46, "band_gap_eV": [5.732, 5.784, 5.831], "charge_+1": {"direction": ["[1 1 0]", null, "[0 1 0]"], "change_in_formation_energy_meV": [-8, 0, -33], "the_same_at_the_conduction_band_meV": [-60, 0, 14], "mean_distance_from_P_to_its_4_nearest_N_Å": [1.643, 1.646, 1.649], "mean_distance_from_Ti_to_its_4_nearest_N_Å": [1.876, 1.877, 1.881]}, "charge_0": {"direction": ["[1 1 0]", null, "[0 1 0]"], "change_in_formation_energy_meV": [-18, 0, -60], "mean_distance_from_P_to_its_4_nearest_N_Å": [1.64, 1.643, 1.646], "mean_distance_from_Ti_to_its_4_nearest_N_Å": [1.945, 1.946, 1.951]}, "charge_-2": {"direction": ["[0 1 0]", null, "[1 0 0]"], "change_in_formation_energy_meV": [46, 0, -206], "mean_distance_from_P_to_its_3_nearest_N_Å": [1.715, 1.721, 1.722], "mean_distance_from_Ti_to_its_4_nearest_N_Å": [1.964, 1.963, 1.97]}, "(+1/0)_above_the_valence_band_eV": [2.83, 2.84, 2.813], "(0/-2)_above_the_valence_band_eV": [4.425, 4.392, 4.32]}}, "run_times": ["HSE06 relaxation and search for lower states of the perfect supercell, in the DFT code (168 atoms): 25 s on one H200.", "HSE06 relaxation and search for lower states, in the DFT code, 3 runs (168 atoms): 29 to 41 s each on one H100.", "HSE06 relaxations and searches for lower states under strain of the perfect supercell, in the DFT code, 4 runs (168 atoms): 36 to 72 s each on one H200.", "HSE06 relaxations and searches for lower states under strain of the perfect supercell, in the DFT code (168 atoms): 38 s on one H100.", "HSE06 relaxations and searches for lower states under strain, in the DFT code, 3 runs (168 atoms): 156 to 242 s each on one H100.", "DD-r²SCAN relaxation and search for lower states of the perfect supercell, in the DFT code (168 atoms): 33 s on one H100.", "DD-r²SCAN relaxation and search for lower states, in the DFT code, 3 runs (168 atoms): 41 to 59 s each on one H100.", "r²SCAN relaxation and search for lower states of the perfect supercell, in the DFT code (168 atoms): 95 s on 8 vCPUs (AMD EPYC).", "r²SCAN relaxation and search for lower states, in the DFT code, 3 runs (168 atoms): 184 to 284 s each on 8 vCPUs (AMD EPYC 9755)."]}